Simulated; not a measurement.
{"material": "Ibam Ba₂ZnAs₂(110) on R-3m YOF(0001)", "family": "junctions of semiconductors and insulators", "design": {"substrate": "YOF", "film": "Ba2ZnAs2", "fit": 1}, "method": "One abrupt interface between two stoichiometric slabs in vacuum, at 0 K, with the film strained to the substrate. Indices are on the axes of each space group's standard setting. Each crystal was relaxed beforehand in r²SCAN+rVV10 in VASP. The learned potential PET-MAD ranked its faces and endings, and with D3 chose the arrangement, and but for magnetic metals and some other magnets set the film's thinning and inner displacements and each slab's far face, which DFT holds as they are. r²SCAN+rVV10 in our DFT code (PAW, 480 eV, dipole correction) relaxed up to 6 Å on each side of the interface, and the same atoms of each slab alone, for up to three pairs of endings. The values are those of the pair with the highest work of separation less the cost of its two cuts, which is the potential's less what the bare slabs gain in DFT. Band edges are those of the unstrained bulk crystals in HSE06, plus any spin–orbit shift from r²SCAN in VASP, lined up by the atoms' potentials in each slab's middle, and followed to the interface along any field there.", "check_against_measurements": {"summary": "The valence offsets were compared with published measurements on 103 pairs, whatever face was measured, and the conduction offsets on 40, many of them derived from measured gaps. They were 0.91 and 0.93 eV off (root mean square). Half of the valence offsets were within 0.38 eV, but 19 missed by over 1 eV, and the worst by 3.9 eV. Sorted afterwards, those with a face that is said to be made neutral by a partly filled plane, or with a warning of a field, did no better than predicting no change, and those with a gap of over 6 eV were about 1.2 eV off. The work and the dipole are unchecked. About a fifth of the library was added after this comparison: most of its magnets, ordered alloys and semimetals, every crystal of over 24 atoms, and those with Pr, Nd or a noble gas.", "properties": {"valence offset": {"bar": "missed, with a mean error in a change of 0.92 eV, against a bar of 0.35 and 1.76 for predicting no change", "least_change_taken_as_resolved": "0.95 eV"}, "conduction offset": {"bar": "missed, with a mean error in a change of 0.70 eV, against a bar of 0.35 and 1.42 for predicting no change", "least_change_taken_as_resolved": "0.95 eV"}}}, "known_limit": "Our DFT code often warns that a k-mesh, which is shifted off Γ, lacks the crystal's symmetry. For 107 bulk crystals with that warning, the HSE06 gaps were within 0.1 eV of VASP's. Its effect on the slabs is untested.", "warnings": ["Nothing tests how far the two crystals would react in time, or whether this interface could be grown. Other faces, endings or oxygen contents can give very different values."], "substrate": {"formula": "YOF", "space_group": "R-3m", "lattice_lengths_A": [3.786, 3.786, 18.832], "face": "(0001)", "cells_in_the_ending": 1, "outer_planes_before_relaxing": "F, Y at 1.0 Å, O at 1.6 Å", "on_the_relaxed_bare_face": "each element's outermost atom lies at a depth of 0.0 Å for F, 1.1 Å for Y and 1.6 Å for O", "hse06_gap_eV": 6.66, "r2scan_rvv10_gap_without_spin_orbit_coupling_eV": 5.47, "spin_orbit_coupling_included": true, "bare_ionisation_energy_eV": 7.53, "bare_electron_affinity_eV": 0.87}, "film": {"formula": "Ba2ZnAs2", "space_group": "Ibam", "lattice_lengths_A": [6.881, 13.437, 6.543], "face": "(110)", "cells_in_the_ending": 1, "outer_planes_before_relaxing": "Ba, As at 0.8 Å, Ba at 1.7 Å, As at 2.1 Å", "on_the_relaxed_bare_face": "each element's outermost atom lies at a depth of 0.0 Å for Ba, 0.7 Å for As and 2.6 Å for Zn", "note": "The lattice lengths are the unstrained crystal's, and the bare levels the strained film's.", "hse06_gap_eV": 1.12, "r2scan_rvv10_gap_without_spin_orbit_coupling_eV": 0.87, "spin_orbit_coupling_included": true, "bare_ionisation_energy_eV": 2.54, "bare_electron_affinity_eV": 1.43}, "fit": "2 cells of Ba₂ZnAs₂(110) on 8 of YOF(0001), with [001] along [10-10], in 99.3 Å² and 224 atoms; the film is strained by +0.3% and +0.2% in the plane and −0.1% along its normal", "values": {"valence_offset_eV": 4.74, "conduction_offset_eV": -0.8, "work_of_separation_J_per_m2": 0.29, "shortest_distance_across_A": 2.76, "interface_dipole_eV": -0.25, "alignment": "straddling (type I), with the lower conduction edge in Ba₂ZnAs₂ and the higher valence edge in Ba₂ZnAs₂"}, "standard_errors": {}, "definitions": {"valence_offset_eV": "The film's valence edge less the substrate's.", "conduction_offset_eV": "The film's conduction edge less the substrate's.", "work_of_separation_J_per_m2": "The energy to part the interface into two relaxed slabs, with the film still strained.", "shortest_distance_across_A": "The shortest distance between an atom of the substrate and one of the film.", "interface_dipole_eV": "How far joining raises the film's levels against the substrate's, from where a common vacuum level puts them."}, "search": ["the learned potential PET-MAD, with D3's dispersion, relaxed 32 placings, and has a work of separation of 0.54 J/m² for this one", "YOF ends, before relaxing and in one cell of its face, in F, Y at 1.0 Å, O at 1.6 Å", "Ba₂ZnAs₂ ends, before relaxing and in one cell of its face, in Ba, As at 0.8 Å, Ba at 1.7 Å, As at 2.1 Å"], "other_endings": [], "bonding": "shortest distance across 2.76 Å (Ba–F, the film's atom first); contacts within 1.17 times their covalent radii and 0.7 Å of both atoms' shortest: Ba–F 4.0 per nm² at 2.76–3.12 Å, Ba–Y 1.0 per nm² at 3.51 Å", "structure": {"cell_A": [[0.0, 6.558, 0.0], [-15.144, 0.0, 0.0], [0.0, 0.0, 57.6]], "symbols": "F Y O O Y F F Y O O Y F F Y O O Y F F Y O O Y F F Y O O Y F F Y O O Y F F Y O O Y F F Y O O Y F F Y O O Y F F Y O O Y F F Y O O Y F F Y O O Y F F Y O O Y F F Y O O Y F F Y O O Y F F Y O O Y F F Y O O Y F F Y O O Y F F Y O O Y F F Y O O Y F F Y O O Y F F Y O O Y F F Y O O Y F F Y O O Y F Ba As Ba As Zn Zn As Ba As Ba Ba As Ba As Zn Zn As Ba As Ba Ba As Ba As Zn Zn As Ba As Ba Ba As Ba As Zn Zn As Ba As Ba Ba As Ba As Zn Zn As Ba As Ba Ba As Ba As Zn Zn As Ba As Ba Ba As Ba As Zn Zn As Ba As Ba Ba As Ba As Zn Zn As Ba As Ba", "substrate_atoms": 144, "positions_from_the_learned_potential_A": [[-9.46, 1.1, 7.23], [-11.36, 2.19, 8.29], [-11.36, 0.0, 8.86], [-11.36, 2.19, 10.54], [-13.25, 3.28, 11.11], [-9.47, 1.09, 12.17], [-9.47, 3.28, 13.52], [-9.47, 1.09, 14.57], [-11.36, 2.19, 15.13], [-9.47, 1.09, 16.84], [-11.36, 2.19, 17.4], [-11.36, 0.0, 18.44], [-11.34, 2.19, 19.86], [-13.27, 3.28, 20.83], [-9.45, 1.08, 21.46], [-9.48, 3.26, 23.12], [-9.47, 1.1, 23.73], [-11.32, 2.36, 24.9], [-11.36, 4.38, 7.23], [-13.25, 5.46, 8.29], [-13.25, 3.28, 8.86], [-13.25, 5.47, 10.54], [-0.0, 0.0, 11.11], [-11.36, 4.37, 12.17], [-11.36, 6.56, 13.52], [-11.36, 4.37, 14.57], [-13.25, 5.46, 15.13], [-11.36, 4.37, 16.84], [-13.25, 5.46, 17.4], [-13.25, 3.28, 18.44], [-13.25, 5.47, 19.85], [-15.13, 6.55, 20.81], [-11.37, 4.39, 21.43], [-11.35, 0.04, 23.18], [-11.39, 4.39, 23.61], [-13.29, 5.52, 24.82], [-5.68, 1.1, 7.23], [-7.57, 2.19, 8.29], [-7.57, 0.0, 8.86], [-7.57, 2.19, 10.54], [-9.47, 3.28, 11.11], [-5.68, 1.09, 12.17], [-5.68, 3.28, 13.52], [-5.68, 1.09, 14.57], [-7.57, 2.19, 15.13], [-5.68, 1.09, 16.84], [-7.57, 2.19, 17.4], [-7.57, 0.0, 18.44], [-7.57, 2.19, 19.86], [-9.46, 3.27, 20.85], [-5.69, 1.09, 21.46], [-5.65, 3.25, 23.19], [-5.65, 1.07, 23.69], [-7.65, 2.38, 24.95], [-7.57, 4.38, 7.23], [-9.46, 5.46, 8.29], [-9.46, 3.28, 8.86], [-9.46, 5.47, 10.54], [-11.36, 0.0, 11.11], [-7.57, 4.37, 12.17], [-7.57, 6.56, 13.52], [-7.57, 4.37, 14.57], [-9.47, 5.46, 15.13], [-7.57, 4.37, 16.84], [-9.47, 5.46, 17.4], [-9.47, 3.28, 18.44], [-9.46, 5.46, 19.86], [-11.34, 0.02, 20.84], [-7.56, 4.38, 21.45], [-7.57, 0.02, 23.22], [-7.57, 4.36, 23.64], [-9.48, 5.3, 24.81], [-1.89, 1.1, 7.23], [-3.79, 2.19, 8.29], [-3.78, 0.0, 8.86], [-3.79, 2.19, 10.54], [-5.68, 3.28, 11.11], [-1.89, 1.09, 12.17], [-1.89, 3.28, 13.52], [-1.89, 1.09, 14.57], [-3.79, 2.19, 15.13], [-1.89, 1.09, 16.84], [-3.79, 2.19, 17.4], [-3.79, 0.0, 18.44], [-3.81, 2.18, 19.85], [-5.67, 3.27, 20.85], [-1.91, 1.1, 21.38], [-1.89, 3.31, 23.15], [-1.88, 1.11, 23.54], [-3.72, 2.03, 24.86], [-3.78, 4.38, 7.23], [-5.68, 5.46, 8.29], [-5.68, 3.28, 8.86], [-5.68, 5.47, 10.54], [-7.57, 0.0, 11.11], [-3.79, 4.37, 12.17], [-3.79, 6.56, 13.52], [-3.79, 4.37, 14.57], [-5.68, 5.46, 15.13], [-3.79, 4.37, 16.84], [-5.68, 5.46, 17.4], [-5.68, 3.28, 18.44], [-5.68, 5.46, 19.85], [-7.58, 0.01, 20.86], [-3.79, 4.36, 21.45], [-3.8, 6.53, 23.13], [-3.77, 4.37, 23.71], [-5.66, 5.38, 24.94], [-13.25, 1.1, 7.23], [-15.14, 2.19, 8.29], [-15.14, 0.0, 8.86], [-15.14, 2.19, 10.54], [-1.89, 3.28, 11.11], [-13.25, 1.09, 12.17], [-13.25, 3.28, 13.52], [-13.25, 1.09, 14.57], [-15.14, 2.19, 15.13], [-13.25, 1.09, 16.84], [-15.14, 2.19, 17.4], [-15.14, 0.0, 18.44], [-15.14, 2.19, 19.84], [-1.9, 3.3, 20.82], [-13.24, 1.1, 21.43], [-13.28, 3.28, 23.15], [-13.28, 1.09, 23.65], [-0.06, 2.05, 24.83], [-15.14, 4.38, 7.23], [-1.89, 5.46, 8.29], [-1.89, 3.28, 8.86], [-1.89, 5.47, 10.54], [-3.79, 0.0, 11.11], [-15.14, 4.37, 12.17], [-0.0, 6.56, 13.52], [-15.14, 4.37, 14.57], [-1.89, 5.46, 15.13], [-0.0, 4.37, 16.84], [-1.89, 5.46, 17.4], [-1.89, 3.28, 18.44], [-1.9, 5.46, 19.85], [-3.81, 6.54, 20.83], [-0.01, 4.37, 21.43], [-15.13, 6.55, 23.07], [-0.0, 4.4, 23.68], [-1.84, 5.64, 24.79], [-9.14, 0.58, 50.37], [-9.14, 3.86, 49.71], [-5.97, 3.85, 48.83], [-6.69, 0.58, 48.39], [-8.55, 2.27, 47.78], [-8.55, 5.44, 47.78], [-2.9, 3.85, 47.33], [-3.67, 0.58, 46.96], [-7.86, 3.86, 45.93], [-7.8, 0.57, 45.14], [-4.82, 3.87, 44.45], [-4.74, 0.57, 43.63], [-9.03, 3.85, 42.75], [-9.76, 0.6, 42.31], [-4.1, 5.5, 41.73], [-4.08, 2.22, 41.75], [-6.0, 3.84, 41.16], [-6.73, 0.59, 40.73], [-3.45, 0.59, 39.84], [-3.37, 3.85, 39.03], [-7.96, 3.87, 38.34], [-7.89, 0.57, 37.52], [-4.61, 0.57, 36.63], [-5.33, 3.88, 36.2], [-7.25, 5.5, 35.62], [-7.23, 2.22, 35.63], [-9.14, 3.84, 35.05], [-9.87, 0.59, 34.61], [-6.6, 0.59, 33.73], [-6.52, 3.85, 32.91], [-3.54, 0.59, 32.22], [-3.48, 3.93, 31.53], [-7.67, 0.56, 30.39], [-8.42, 3.79, 30.07], [-10.32, 5.43, 29.56], [-10.37, 2.1, 29.63], [-4.72, 0.64, 29.0], [-5.52, 4.16, 28.03], [-9.73, 0.49, 27.78], [-9.76, 3.64, 26.93], [-1.57, 3.86, 50.37], [-1.56, 0.58, 49.71], [-13.54, 0.58, 48.83], [-14.26, 3.86, 48.39], [-0.98, 5.55, 47.78], [-0.98, 2.16, 47.78], [-10.47, 0.57, 47.33], [-11.24, 3.86, 46.96], [-0.29, 0.58, 45.93], [-0.23, 3.85, 45.14], [-12.39, 0.59, 44.45], [-12.31, 3.85, 43.63], [-1.46, 0.57, 42.75], [-2.19, 3.88, 42.31], [-11.67, 2.23, 41.73], [-11.66, 5.49, 41.75], [-13.57, 0.56, 41.16], [-14.3, 3.87, 40.73], [-11.02, 3.87, 39.84], [-10.94, 0.57, 39.03], [-0.39, 0.59, 38.34], [-0.31, 3.85, 37.52], [-12.18, 3.85, 36.63], [-12.9, 0.6, 36.2], [-14.82, 2.23, 35.62], [-14.8, 5.49, 35.63], [-1.57, 0.56, 35.05], [-2.3, 3.87, 34.61], [-14.17, 3.87, 33.73], [-14.09, 0.57, 32.91], [-11.11, 3.87, 32.22], [-11.03, 0.51, 31.47], [-0.2, 3.84, 30.32], [-0.93, 0.61, 30.08], [-3.07, 2.43, 29.58], [-2.89, 5.5, 29.58], [-12.23, 3.76, 29.04], [-12.92, 0.47, 28.48], [-2.33, 3.94, 27.71], [-2.18, 0.7, 27.02]], "relaxed_positions_A": [[-9.46, 1.1, 7.23], [-11.36, 2.19, 8.29], [-11.36, 0.0, 8.86], [-11.36, 2.19, 10.54], [-13.25, 3.28, 11.11], [-9.47, 1.09, 12.17], [-9.47, 3.28, 13.52], [-9.47, 1.09, 14.57], [-11.36, 2.19, 15.13], [-9.47, 1.09, 16.84], [-11.36, 2.19, 17.4], [-11.36, 0.0, 18.44], [-11.34, 2.19, 19.81], [-13.26, 3.28, 20.85], [-9.46, 1.08, 21.44], [-9.47, 3.24, 23.1], [-9.47, 1.09, 23.79], [-11.37, 2.33, 24.74], [-11.36, 4.38, 7.23], [-13.25, 5.46, 8.29], [-13.25, 3.28, 8.86], [-13.25, 5.47, 10.54], [-0.0, 0.0, 11.11], [-11.36, 4.37, 12.17], [-11.36, 6.56, 13.52], [-11.36, 4.37, 14.57], [-13.25, 5.46, 15.13], [-11.36, 4.37, 16.84], [-13.25, 5.46, 17.4], [-13.25, 3.28, 18.44], [-13.25, 5.47, 19.8], [-15.12, 6.55, 20.82], [-11.37, 4.38, 21.41], [-11.34, 0.03, 23.14], [-11.39, 4.38, 23.62], [-13.28, 5.51, 24.72], [-5.68, 1.1, 7.23], [-7.57, 2.19, 8.29], [-7.57, 0.0, 8.86], [-7.57, 2.19, 10.54], [-9.47, 3.28, 11.11], [-5.68, 1.09, 12.17], [-5.68, 3.28, 13.52], [-5.68, 1.09, 14.57], [-7.57, 2.19, 15.13], [-5.68, 1.09, 16.84], [-7.57, 2.19, 17.4], [-7.57, 0.0, 18.44], [-7.57, 2.19, 19.82], [-9.46, 3.26, 20.87], [-5.69, 1.08, 21.44], [-5.64, 3.25, 23.14], [-5.66, 1.07, 23.71], [-7.59, 2.32, 24.81], [-7.57, 4.38, 7.23], [-9.46, 5.46, 8.29], [-9.46, 3.28, 8.86], [-9.46, 5.47, 10.54], [-11.36, 0.0, 11.11], [-7.57, 4.37, 12.17], [-7.57, 6.56, 13.52], [-7.57, 4.37, 14.57], [-9.47, 5.46, 15.13], [-7.57, 4.37, 16.84], [-9.47, 5.46, 17.4], [-9.47, 3.28, 18.44], [-9.46, 5.46, 19.82], [-11.33, 0.02, 20.86], [-7.55, 4.37, 21.43], [-7.58, 0.02, 23.16], [-7.55, 4.36, 23.64], [-9.45, 5.3, 24.7], [-1.89, 1.1, 7.23], [-3.79, 2.19, 8.29], [-3.78, 0.0, 8.86], [-3.79, 2.19, 10.54], [-5.68, 3.28, 11.11], [-1.89, 1.09, 12.17], [-1.89, 3.28, 13.52], [-1.89, 1.09, 14.57], [-3.79, 2.19, 15.13], [-1.89, 1.09, 16.84], [-3.79, 2.19, 17.4], [-3.79, 0.0, 18.44], [-3.8, 2.18, 19.8], [-5.66, 3.26, 20.87], [-1.9, 1.11, 21.36], [-1.88, 3.31, 23.11], [-1.87, 1.11, 23.54], [-3.72, 2.04, 24.73], [-3.78, 4.38, 7.23], [-5.68, 5.46, 8.29], [-5.68, 3.28, 8.86], [-5.68, 5.47, 10.54], [-7.57, 0.0, 11.11], [-3.79, 4.37, 12.17], [-3.79, 6.56, 13.52], [-3.79, 4.37, 14.57], [-5.68, 5.46, 15.13], [-3.79, 4.37, 16.84], [-5.68, 5.46, 17.4], [-5.68, 3.28, 18.44], [-5.68, 5.46, 19.81], [-7.58, 0.01, 20.88], [-3.78, 4.36, 21.43], [-3.79, 6.52, 23.09], [-3.77, 4.36, 23.75], [-5.68, 5.42, 24.75], [-13.25, 1.1, 7.23], [-15.14, 2.19, 8.29], [-15.14, 0.0, 8.86], [-15.14, 2.19, 10.54], [-1.89, 3.28, 11.11], [-13.25, 1.09, 12.17], [-13.25, 3.28, 13.52], [-13.25, 1.09, 14.57], [-15.14, 2.19, 15.13], [-13.25, 1.09, 16.84], [-15.14, 2.19, 17.4], [-15.14, 0.0, 18.44], [-15.13, 2.19, 19.8], [-1.9, 3.31, 20.84], [-13.23, 1.1, 21.41], [-13.29, 3.29, 23.1], [-13.25, 1.1, 23.66], [-0.02, 2.07, 24.74], [-15.14, 4.38, 7.23], [-1.89, 5.46, 8.29], [-1.89, 3.28, 8.86], [-1.89, 5.47, 10.54], [-3.79, 0.0, 11.11], [-15.14, 4.37, 12.17], [0.0, 6.56, 13.52], [-15.14, 4.37, 14.57], [-1.89, 5.46, 15.13], [0.0, 4.37, 16.84], [-1.89, 5.46, 17.4], [-1.89, 3.28, 18.44], [-1.9, 5.46, 19.8], [-3.81, 6.53, 20.85], [-0.0, 4.37, 21.41], [-15.12, 6.56, 23.04], [-0.0, 4.39, 23.7], [-1.84, 5.64, 24.69], [-9.23, 0.59, 50.31], [-9.23, 3.86, 49.64], [-6.06, 3.86, 48.76], [-6.78, 0.58, 48.33], [-8.65, 2.28, 47.72], [-8.65, 5.45, 47.72], [-2.99, 3.86, 47.26], [-3.76, 0.59, 46.89], [-7.96, 3.86, 45.86], [-7.89, 0.58, 45.08], [-4.91, 3.88, 44.39], [-4.83, 0.58, 43.57], [-9.12, 3.86, 42.69], [-9.85, 0.61, 42.25], [-4.19, 5.51, 41.67], [-4.18, 2.22, 41.68], [-6.09, 3.84, 41.1], [-6.82, 0.6, 40.66], [-3.54, 0.6, 39.78], [-3.46, 3.86, 38.96], [-8.05, 3.88, 38.27], [-7.98, 0.58, 37.45], [-4.7, 0.58, 36.57], [-5.43, 3.89, 36.13], [-7.34, 5.51, 35.55], [-7.32, 2.22, 35.56], [-9.24, 3.84, 34.98], [-9.97, 0.6, 34.55], [-6.69, 0.6, 33.66], [-6.61, 3.86, 32.84], [-3.63, 0.6, 32.15], [-3.57, 3.91, 31.37], [-7.78, 0.58, 30.32], [-8.51, 3.84, 30.01], [-10.45, 5.5, 29.48], [-10.47, 2.15, 29.51], [-4.77, 0.64, 28.9], [-5.48, 3.93, 28.43], [-9.83, 0.55, 27.57], [-9.73, 3.77, 26.98], [-1.66, 3.87, 50.31], [-1.66, 0.59, 49.64], [-13.63, 0.58, 48.76], [-14.35, 3.86, 48.33], [-1.07, 5.56, 47.72], [-1.07, 2.17, 47.72], [-10.56, 0.58, 47.26], [-11.33, 3.87, 46.89], [-0.38, 0.58, 45.86], [-0.32, 3.86, 45.08], [-12.48, 0.6, 44.39], [-12.4, 3.86, 43.57], [-1.55, 0.58, 42.69], [-2.28, 3.89, 42.25], [-11.76, 2.23, 41.67], [-11.75, 5.5, 41.68], [-13.66, 0.56, 41.1], [-14.39, 3.87, 40.66], [-11.12, 3.87, 39.78], [-11.04, 0.58, 38.96], [-0.48, 0.6, 38.27], [-0.41, 3.86, 37.45], [-12.27, 3.86, 36.57], [-13.0, 0.61, 36.13], [-14.91, 2.23, 35.55], [-14.9, 5.5, 35.56], [-1.67, 0.56, 34.98], [-2.39, 3.87, 34.55], [-14.26, 3.87, 33.66], [-14.18, 0.58, 32.84], [-11.2, 3.88, 32.15], [-11.14, 0.55, 31.34], [-0.21, 3.88, 30.29], [-0.95, 0.63, 29.99], [-2.92, 2.33, 29.52], [-2.9, 5.5, 29.51], [-12.31, 3.83, 28.87], [-13.02, 0.54, 28.43], [-2.32, 3.93, 27.57], [-2.24, 0.65, 27.0]], "largest_force_eV_per_A": 0.06}, "run_times": ["structure search with the learned potential PET-MAD and D3 (224 atoms): 242 s on 16 vCPUs (Intel Xeon).", "r²SCAN+rVV10 potentials and edges of a bulk crystal in our DFT code, 2 runs (6 to 10 atoms): 11 s each on 16 vCPUs (AMD EPYC).", "HSE06 band edges of a bulk crystal in our DFT code, 2 runs (6 to 10 atoms): 9 to 13 s each on 16 vCPUs (AMD EPYC).", "r²SCAN+rVV10 relaxation of a slab in our DFT code, 4 runs (80 to 224 atoms): 451 to 4,312 s each on 16 vCPUs (AMD EPYC, Intel Xeon).", "r²SCAN+rVV10 single point of a slab in our DFT code, 3 runs (80 to 224 atoms): 70 to 518 s each on 16 vCPUs (AMD EPYC, Intel Xeon)."]}